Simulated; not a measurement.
{"film": "amorphous In–Ga–Zn oxide (In:Ga:Zn = 4:2:3)", "defect": "one F in place of an O", "series": "F atoms in place of O in amorphous In–Ga–Zn oxide (In:Ga:Zn = 4:2:3), from site to site", "method": "Plane-wave PAW DFT in our DFT code, at the one k-point (¼, ¼, ¼) and at the film's own fixed lattice. r²SCAN found the structures, with the middle of a smooth cutoff at 330 eV in the searches and then at 540 eV. HSE06, DD-PBE0 and HISS are single points at those structures, at 510 eV. DD-PBE0 has 1/ε∞ = 0.267 of exact exchange, by the film's calculated ε∞, and HISS is a double range-separated hybrid. An even number of electrons was relaxed without spin, and then tested for a lower magnetic state in r²SCAN, but not in the hybrids. \"HSE06, relaxed\" is no single point, but has each structure converged again in HSE06. At each charge DFT relaxed starting structures about the site. Where a first round of those gave a form of the wanted sort, with an even number of electrons, a learned potential proposed more. The lowest form of that sort was taken, which needn't be the lowest in the cell. Where hops were searched, it then settled, step by step, into any lower minimum that it reaches with its charge kept, either over less than 0.2 eV or, if that minimum is no hop away, by a way no higher than its lowest hop. The film wasn't annealed about it. At +1 it's the ion F⁻ at the chosen O's site, or within 2.5 Å of it. At −1, r²SCAN searched for a form that traps two further electrons on metals, of which one lies within 4.2 Å of that site or of the ion. Where there is none, or the level (+1/−1) lies over the conduction edge, it's a shallow donor as far as this search shows, and any such trap is at most metastable. Its starts had the ion at or beside its site, so that form and level are for an ion that has had no time to diffuse away. Parting into a neutral vacancy and a distant ion is often lower, and is estimated apart, where both were calculated. That adds the vacancy's formation energy to that of the added ion that is its cell's lowest in r²SCAN, with no interaction or barrier. Charge 0 wasn't searched, since all three traps of one electron that we tested gave it to the band in a larger cell. A hop moves the defect by over 1.5 Å, or changes which anions are bonded to each other. It keeps its charge all the way, and in r²SCAN has a barrier back of at least 0.15 eV. Ways on which the charge leaves for a band weren't aimed at, and don't count. A move of under 2.5 Å counts only if the ion both loses a metal and gains one. Changing places with an O was hardly searched. A hop may only cross the void that it's in, and leaving that can take several times as much, so the lowest doesn't show how mobile it is. Its hops were aimed at places between the film's atoms. Most leave its own site vacant, though an O may move in. Those by way of a second vacancy, which may be far lower, weren't searched. A hop's barrier is r²SCAN's highest saddle over the start, with no zero-point energy or correction for images. Where it has several, those within 0.1 eV of that one were tested too, and some lower ones, as where its prefactor is large. Its rate adds the waiting time over any of them that lengthens the wait by a quarter or more in some method. An untested one may still be the slowest. A rate is along that one way, and counts no time in any minimum but the start. A hop's end may fall further. A single hop may be undone, so these aren't the activation energies of diffusion. Climbing-image nudged elastic bands (NEBs) ran towards the likeliest neighbouring minima. A saddle was sought at each hump, and any that converged was relaxed down both sides, until saddles, or NEBs with no hump, joined the two ends, or a few rounds had run. The lowest hops found are given, with each sort of end in turn. Rates are from harmonic transition-state theory with quantum modes and no thermal expansion, times Skodje and Truhlar's tunnelling factor for a parabolic barrier. A prefactor is one saddle's rate divided by exp(−barrier/kT), so it includes the zero-point energy, which the barrier leaves out. Every method's rate has r²SCAN's prefactor, in which any other mode within 15 cm⁻¹ of zero counts as 15. The modes are the whole cell's, at the lower cutoff. Structures and charges are r²SCAN's. A way that was still unjoined after a few rounds of NEBs was dropped, unless those put it under every joined hop, in which case more were run. In, Ga and Zn count as bonded to O, F or N within 2.65, 2.35 and 2.5 Å, and to Cl within 0.35 more. Two anions are bonded within 2.1 Å, or 2.3 with Cl. A metal's count of O leaves out an added O₂. Its bond to O is broken or made if it passes that length by 0.15 Å on both sides.", "film's_making": "The film is modelled by 6 cubic, periodic and stoichiometric cells of 168 atoms, with no surface and no hydrogen of their own. A learned potential cooled each from a melt, at 10 K/ps from 1,900 to 700 K, at no pressure. 2 more of this film's cells were dropped for beginning to crystallise. r²SCAN relaxed the cells to zero pressure, though a cube keeps a shear stress of about 1 GPa, and aged them: it put a vacancy (neutral, and +2) or a proton at each O, or a hydride beside each metal atom, relaxed, undid that and relaxed again, and kept any form that was over 0.04 eV lower with no O–O or metal–metal bond. A wider search can still find lower ones. A sputtered or ALD film isn't made so, and its structure may differ.", "known_errors": "At 14 sites of seven such defects in two compositions, r²SCAN's search was repeated with about twice the starts and paths. Two, of F and Cl in an O's place, found lower starts and hadn't ended. Of the others' 14 lowest barriers, eight stayed within 0.05 eV, and six fell, by 3 to 23%, so a lower hop is often missed. Converged again in cells four times as large, in r²SCAN at the lower cutoff, 13 barriers moved by 0.06 eV (root mean square; 4% of their mean), and one of them by about 20%. Another, which moves 26 atoms, didn't converge there. At the same structures, 94 r²SCAN barriers, none of them O₂'s, differed in VASP by 0.05 eV (root mean square; 4% of their mean), and the oxide ion's by 9%. Against the RPA at the same structures, 131 barriers of F, Cl, N₂ and the oxide ion differed by 8% in r²SCAN, 4% in HSE06, 5% in DD-PBE0 and 14% in HISS (root mean squares, over their mean of 1.3 eV). These defects' prefactors weren't tested, and nor was the harmonic approximation.", "lab_check": "We know of no measured barrier or rate that is surely this defect's, so these values are unchecked.", "cell": {"atoms": "In32 Ga16 Zn24 O96", "side_Å": 12.93, "film's_density_g/cm³": 6.04}, "site": "cell 2, site 107 (InGaZn2), an O that was chosen at random, apart from its cell's others", "charges": [{"charge": "+1", "start": {"it_is": "a fluoride ion", "its_anions": [{"atom": "F", "its_metals_(and_how_many_O_each_has)": "Ga at 1.93 Å (3 O), Zn at 2.13 Å (4 O), Zn at 2.15 Å (3 O)", "Bader_charge_e": -0.79}]}, "search": "18 relaxations at neighbouring places, 8 NEBs and 10 saddles, some of which may be the same", "hops": [{"hop": "F changes places with an O", "its_move_Å": 2.84, "its_metals": {"kept": "Ga", "lost": "Zn2", "gained": "Zn2"}, "from_its_site_at_the_start_and_the_end_Å": [0.3, 3.2], "an_O_ends_within_1_Å_of_where_it_was": true, "saddles_on_the_way": 2, "film's_change": {"furthest_move": "F by 2.84 Å", "move_over_0.5_Å": "1 F, 2 O and 1 Zn", "bonds_broken": "1 In–O and 3 Zn–O", "bonds_made": "1 Ga–O and 2 Zn–O"}, "saddle": {"its_unstable_mode_moves_most": "F", "its_anions": [{"atom": "F", "its_metals_(and_how_many_O_each_has)": "Zn at 1.93 Å (3 O), Ga at 1.94 Å (4 O), Zn at 2.24 Å (4 O), Zn at 2.39 Å (5 O)", "Bader_charge_e": -0.8}], "atoms_within_3.5_Å_of_the_moving_F_xyz": "F 0.00 0.00 0.00; Zn 0.25 -0.21 -1.90; Ga -0.75 0.53 1.71; Zn 0.92 -1.97 0.56; O -0.22 -1.25 2.01; Zn 1.36 1.95 -0.24; O -0.14 1.76 -1.72; O 1.73 -1.46 -1.26; O -1.65 1.98 0.85; O 0.68 1.70 2.02; O 2.45 1.20 -1.84; In -2.12 2.37 -1.22", "imaginary_wavenumber_cm⁻¹": 140}, "end": {"it_is": "a fluoride ion", "its_anions": [{"atom": "F", "its_metals_(and_how_many_O_each_has)": "Ga at 2.03 Å (4 O), Zn at 2.05 Å (4 O), Zn at 2.36 Å (4 O)", "Bader_charge_e": -0.81}]}, "end_over_the_start_eV": {"r²SCAN": 0.34, "HSE06": 0.35, "DD-PBE0": 0.36, "HISS": 0.4, "HSE06, relaxed": 0.35}, "barrier_eV": {"r²SCAN": 2.0, "HSE06": 1.96, "DD-PBE0": 1.96, "HISS": 2.07, "HSE06, relaxed": 1.94}, "barrier's_range_across_methods": {"eV": 0.13, "percent_of_their_mean": 7}, "zero-point_change_eV": 0.01, "rates": {"100 °C": {"prefactor_THz": 9.6, "log10_of_the_rate_per_second": {"r²SCAN": -14.0, "HSE06": -13.4, "DD-PBE0": -13.6, "HISS": -15.0, "HSE06, relaxed": -13.2}, "range_in_decades": 1.8}, "250 °C": {"prefactor_THz": 10.0, "log10_of_the_rate_per_second": {"r²SCAN": -6.2, "HSE06": -5.8, "DD-PBE0": -5.9, "HISS": -7.0, "HSE06, relaxed": -5.7}, "range_in_decades": 1.3}, "400 °C": {"prefactor_THz": 11.0, "log10_of_the_rate_per_second": {"r²SCAN": -1.9, "HSE06": -1.6, "DD-PBE0": -1.7, "HISS": -2.5, "HSE06, relaxed": -1.5}, "range_in_decades": 1.0}}}], "barriers_of_the_other_hops_that_were_found,_in_r²SCAN_at_the_lower_cutoff_eV": [2.56]}], "note_on_the_runs": "A run of rough relaxations has up to four, with the time of all and the steps of the longest.", "run_times": ["rough r²SCAN relaxations of a search, in our DFT code, 5 runs (168 atoms): 409 to 940 s each on 4 vCPUs (AMD EPYC).", "rough r²SCAN bands, with their saddles and descents, in our DFT code, 8 runs (168 atoms): 651 to 6,717 s each on 4 vCPUs (AMD EPYC, Intel Xeon).", "r²SCAN saddle search and single point, in our DFT code (168 atoms): 372 s on 8 vCPUs (AMD EPYC).", "single points in HSE06, DD-PBE0, HISS, with the search for lower states, in our DFT code, 2 runs (168 atoms): 1,023 to 2,139 s each on 16 vCPUs (Intel Xeon).", "HSE06 saddle search and single point, in our DFT code (168 atoms): 1,155 s on 16 vCPUs (AMD EPYC).", "r²SCAN relaxation and single point, in our DFT code (168 atoms): 390 s on 8 vCPUs (Intel Xeon).", "HSE06 relaxation and single point, in our DFT code (168 atoms): 1,089 s on 16 vCPUs (Intel Xeon).", "the whole cell's rough r²SCAN force constants, by finite differences, in our DFT code, 2 runs (168 atoms): 14,073 to 19,434 s each on 4 vCPUs (AMD EPYC, Intel Xeon)."]}